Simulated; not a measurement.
{"series": "Pairs of an interstitial H with a defect on a site of As in In0.5Ga0.5As ordered in (001) planes, at the charge +2", "what_changes": "the partner", "about": "These values are gathered from the members' own records, and the series may have further members that aren't given here. A pair of members is compared in the methods that have both. The methods disagree on it if two put it in opposite orders, each by more than any stated margin, and it's otherwise too close to tell if one is within that margin. Signs are counted likewise. A percentage is null where the mean size is within the margin. Agreement between methods doesn't show that they're right.", "quantities": [{"quantity": "the relaxation volume with the Fermi level tied to the conduction band's edge, in Å³", "methods_and_checks": ["Plane-wave PAW DFT, from supercells' stresses, with each method on its own lattice. Against measurements, and as a share of their mean size, HSE06 missed the volumes of 12 dopants in Si, Ge, GaAs and diamond by 20% on average, the pressure shifts of 16 levels in Si, Ge, GaAs and InP by 19%, and the traceless dipoles of 6 defects in Si and diamond by 26%, with every clear sign right. Most of those levels' shifts are largely the band's own. No other host was checked, and so no oxide or nitride."], "members": [{"member": "S on a site of As", "note": "In the search this pair lay above its separated parts at every Fermi level, so it isn't bound, and would last only while they can't move.", "HSE06": 48.3, "DD-r²SCAN": 46.5, "r²SCAN": 45.8}, {"member": "a vacancy of As", "HSE06": 42.5, "DD-r²SCAN": 40.1, "r²SCAN": 39.3}], "agreement": {"margin": 0.7, "all methods": {"on_each_member's_sign": {"agree": 2, "disagree": 0}, "on_each_pair's_order": {"agree": 1, "disagree": 0}}, "DD-r²SCAN against HSE06": {"on_each_member's_sign": {"agree": 2, "disagree": 0}, "on_each_pair's_order": {"agree": 1, "disagree": 0}, "mean_difference": -2.1, "mean_absolute_difference_as_percent_of_the_mean_size": 4.6, "mean_absolute_difference_in_changes_between_members_as_percent_of_their_mean_size": 10.3}, "r²SCAN against HSE06": {"on_each_member's_sign": {"agree": 2, "disagree": 0}, "on_each_pair's_order": {"agree": 1, "disagree": 0}, "mean_difference": -2.85, "mean_absolute_difference_as_percent_of_the_mean_size": 6.3, "mean_absolute_difference_in_changes_between_members_as_percent_of_their_mean_size": 12.1}}}]}